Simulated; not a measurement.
{"reaction": "Ni(dmap)2 + AlI3 → Ni(dmap)I + Al(dmap)I2", "what": "Exchange of ligands in the gas: dmap on Ni changes places with I on the Al of AlI3.", "abbreviations": {"dmap": "1-dimethylamino-2-propoxide, C5H12NO"}, "about": "One reaction of two uncharged molecules in the gas. The first is a precursor for atomic layer or chemical vapour deposition, a fragment of one or the product of its earlier exchanges, and the other a co-reactant, etchant, by-product or radical that it may meet. Such reactions run where doses overlap, and are only analogues of those on a surface. The reaction was listed by rule, so the same pair may react faster in another way, and its molecules may never have been made. Each is taken as a monomer, though some, such as BH3 and many of Al's, dimerise. Formulas show which atoms are joined, and no multiple bonds.", "method": {"program": "PySCF 2.15.1, in Gaussian basis sets with density fitting. Elements beyond Kr have scalar-relativistic core potentials, and lighter ones no relativity.", "search": "The learned potential OrbMol-v2 searched each molecule's shapes, conformers and spins. It sought the path from random guesses with the bonds half made, and by drawing the free molecules together, and followed each saddle down on both sides. Isomers of one complex are taken to interconvert freely.", "structures": "The lowest few forms of each molecule and the lowest path's saddles were relaxed in ωB97X-D3(BJ), in def2-TZVP with def2-SVP on C and H. So were that path's intermediates, and the reactants' complex and the deepest one where the potential binds them by over 34 kJ/mol, in one whole spin. That functional also gave the harmonic vibrations (by finite differences), the dipoles, the Mayer bond orders and the Hirshfeld charges, whose free atoms are spherical, spin-restricted Hartree–Fock ones.", "energies": "Single points on those structures in def2-TZVPD, with no counterpoise correction. ωB97M-V is the main method, and each molecule has the spin that is lowest in it. Open shells are unrestricted, and so is a singlet saddle, pair's complex or molecule with a partly filled d shell, where ωB97X-D3(BJ) finds that lower. Those states were tested for stability only in that functional, from which the others start. The d⁰ molecules of Cr, Ru and Os were tested too, unless a doubt says otherwise, but are taken as open shells only where all four functionals prefer that by 8 kJ/mol or more, since exact exchange favours it. Other singlet molecules are restricted and untested. r²SCAN has no exact exchange, and usually puts barriers too low. Spin–orbit coupling is left out, but for the levels of free O, OH and halogen atoms, which are from separate first-order PBE0 runs in our DFT code.", "thermal_terms": "Ideal gases at 1 bar, of rigid rotors with unscaled harmonic vibrations, each in one conformer. The entropy of modes under about 100 cm⁻¹ is damped by Grimme's formula. All the methods share these terms.", "rates": "Transition-state theory from the free reactants over each saddle, with Eckart's tunnelling. That is in series with their meeting, as hard spheres 5 Å across, and with the products' parting, by detailed balance with such a meeting (or for a single product, with its falling apart at kT/h). They're forward rates, in the limit of high pressure, with any complex in a steady state. An error of 10 kJ/mol changes one eightfold at 300 °C. The shared entropies' error can be tenfold too, and isn't in the spread."}, "known_errors": ["Against measurements on small molecules, ωB97M-V missed three of our five marks. Its reaction enthalpies are off by 7 kJ/mol on average (8%) in 27 cases with no transition metal, which passed, and by 20 (24%) in 14 with one, which missed. Its 16 rates of abstraction are off threefold on average, which passed. Its 12 other rates are off twentyfold, and their changes between like cases by 106%, which missed. The worst are its only two of transition metals: Ti(NMe2)4 with NH3 is ten million times too slow, for no known reason, and Fe(CO)4 with H2, which changes spin, 20,000 times too fast. Its 20 activation energies are off by 7 kJ/mol (42%), which missed. In that order CCSD(T), which lacks that Ti case, is off by 6%, 16%, elevenfold, eightfold and 21%. Four more cases have no calculated rate. Nearly all the rates are of silanes and germanes, and none is of Mo, W, Ru, Rh or Ir, nor of an exchange between centres, a silylation, an addition to an oxo or a transfer of O.", "In 47 random cases with a rate, most of them small, a separate search from other random starts gave one over ten times higher in 1 (2%), by 300,000 times, and over ten times lower in 2.", "DFT refines only the potential's lowest saddle for a stage, unless that fails. "], "molecules": {"Ni(dmap)2": {"spin": "singlet", "other_spins_over_it_kJ_mol": {"triplet": {"ωB97M-V": 12.9, "PW6B95-D3(BJ)": 12.9, "PBE0-D3(BJ)": 5.3, "r²SCAN-D4": 21.1}}, "reacting_bonds": ["Ni–O 1.84 Å, order 0.71; summed over that group's 2 donor atoms, 1.19"], "charges_e": ["Ni +0.17"], "dipole_D": 0.41, "symmetry_number": 2}, "AlI3": {"spin": "singlet", "reacting_bonds": ["Al–I 2.43 Å, order 1.29"], "charges_e": ["Al +0.35"], "dipole_D": 0.01, "symmetry_number": 6}, "Ni(dmap)I": {"spin": "triplet", "other_spins_over_it_kJ_mol": {"singlet, as one determinant that mixes spins (⟨S²⟩ is 0.78 in ωB97M-V), so the pure spin's gap can be twice this": {"ωB97M-V": 42.6, "PW6B95-D3(BJ)": 35.7, "PBE0-D3(BJ)": 39.1, "r²SCAN-D4": 38.5}}, "reacting_bonds": ["Ni–I 2.45 Å, order 1.02"], "charges_e": ["Ni +0.29"], "dipole_D": 6.18, "symmetry_number": 1}, "Al(dmap)I2": {"spin": "singlet", "reacting_bonds": ["Al–O 1.73 Å, order 1.09; summed over that group's 2 donor atoms, 1.68"], "charges_e": ["Al +0.36"], "dipole_D": 7.04, "symmetry_number": 1}}, "reaction_enthalpy_at_298_K_kJ_mol": {"ωB97M-V": -139.7, "PW6B95-D3(BJ)": -139.4, "PBE0-D3(BJ)": -145.4, "r²SCAN-D4": -122.6, "range": "22.8 kJ/mol, 17% of their mean size", "signs": "agree"}, "of_which_zero_point_kJ_mol": 1.2, "reaction_entropy_at_298_K_J_mol_K": 42.0, "ωB97M-V_reaction_free_energy_at_1_bar_kJ_mol": {"100 °C": -155.3, "200 °C": -159.3, "300 °C": -163.2, "400 °C": -167.1}, "paths": [{"whole_spin": "singlet", "tries": 344, "path": "The lowest that one search found, which DFT didn't confirm whole, so it has no rate. A lower one may exist.", "another_search": "Those tries were in two searches, of which the other gave a path that DFT didn't confirm whole.", "stages": [{"no_saddle_in_DFT": "The potential has one between the reactants' complex and an intermediate with both the old and the new bonds. Its run crashed, or ran out of time or memory."}, {"no_saddle_in_DFT": "The potential has one between an intermediate with both the old and the new bonds and the products' complex. Its run crashed, or ran out of time or memory."}], "lowest_complexes_found": [{"what": "the products' complex", "enthalpy_over_the_free_reactants_at_298_K_kJ_mol": {"ωB97M-V": -315.0, "PW6B95-D3(BJ)": -317.7, "PBE0-D3(BJ)": -308.0, "r²SCAN-D4": -281.6, "range": "36.1 kJ/mol, 12% of their mean size", "signs": "agree"}, "entropy_at_298_K_J_mol_K": -203.0, "parting": ["Ni–O 1.90 Å, order 0.40", "Al–I 4.99 Å, order 0.00"], "forming": ["Ni–I 2.49 Å, order 0.91", "Al–O 1.82 Å, order 0.70; summed over that group's 2 donor atoms, 1.20"], "other_bonds_between_the_two": ["O–Al 1.86 Å, order 0.60"], "charge_on_the_first_reactants_atoms_e": 0.41}, {"what": "the reactants' complex", "enthalpy_over_the_free_reactants_at_298_K_kJ_mol": {"ωB97M-V": -228.0, "PW6B95-D3(BJ)": -228.1, "PBE0-D3(BJ)": -224.0, "r²SCAN-D4": -201.7, "range": "26.4 kJ/mol, 12% of their mean size", "signs": "agree"}, "entropy_at_298_K_J_mol_K": -201.4, "parting": ["Ni–O 1.97 Å, order 0.39; summed over that group's 2 donor atoms, 0.86", "Al–I 2.51 Å, order 1.03"], "forming": ["Ni–I 3.25 Å, order 0.12", "Al–O 1.79 Å, order 0.75"], "charge_on_the_first_reactants_atoms_e": 0.28, "spin_on_them": -0.01}]}, {"whole_spin": "triplet", "tries": 194, "path": "The lowest that one search found. A lower one may exist.", "another_search": "Those tries were in two searches, of which the other gave a path that DFT didn't confirm whole.", "stages": [{"no_barrier": "On the potential the free reactants can fall together into an intermediate with both the old and the new bonds with no barrier. ωB97X-D3(BJ) single points at 23 places on that approach, from -26 to -266 kJ/mol over those molecules in their lowest spins, show none over 4 kJ/mol, though one between two of them wouldn't show, and that functional and basis tend to bind more than ωB97M-V does."}, {"no_saddle_in_DFT": "The potential has one between an intermediate with both the old and the new bonds and the products' complex. DFT converged no saddle from it.", "electronic_energy_of_the_potentials_saddle_over_the_free_reactants_kJ_mol": {"ωB97M-V": -222.2, "PW6B95-D3(BJ)": -226.1, "PBE0-D3(BJ)": -217.2, "r²SCAN-D4": -183.6, "range": "42.5 kJ/mol, 20% of their mean size", "signs": "agree"}}]}], "rates": {"whole_spin": "triplet", "no_saddle": "The methods enter only by the reaction's free energy, so their agreement says nothing of the rate's error.", "°C": [100, 200, 300, 400], "log10_rate_constant_cm3_per_molecule_and_s": {"hard spheres": [-9.8, -9.7, -9.7, -9.6]}, "ωB97M-V_log10_chance_per_collision": [0.0, 0.0, 0.0, 0.0], "ωB97M-V_limited_at_300_°C_by": "the reactants' meeting, so this is only a ceiling, and the need to line up can make the real rate far lower"}, "doubts": ["Some of these results are doubtful; see the notes after them."], "notes_on_the_results": {"doubts": ["A complex mixes spins (⟨S²⟩ is 0.38 in ωB97M-V, for 0), so one determinant describes it poorly, and nothing was projected out.", "A complex mixes spins (⟨S²⟩ is 0.34 in ωB97M-V, for 0), so one determinant describes it poorly, and nothing was projected out.", "A singlet complex that the potential found has no finished relaxation in DFT, and isn't listed.", "A stage of the triplet path has no saddle in DFT, and its rate takes that stage to be no bottleneck.", "The rate is the triplet path's, which the reactants in their lowest spins can reach only by a change of spin. That crossing wasn't calculated, and can make it far slower.", "At 100 °C and 1 bar a complex's free energy in ωB97M-V is 83 kJ/mol under both the free reactants' and the products'. So once collisions have cooled it the pair can be held there, and the products may come far more slowly than this rate, which counts only free reactants."]}, "run_times": ["search over shapes, conformers and spins, with the learned potential OrbMol-v2 (39 atoms): 266 s on 16 vCPUs (AMD EPYC).", "ωB97X-D3(BJ) relaxations and vibrations, and single points in four functionals, in PySCF (39 atoms): 8,293 s on 32 vCPUs (AMD EPYC).", "search over shapes, conformers and spins, with the learned potential OrbMol-v2, 3 runs (4 to 22 atoms): 13 to 104 s each on 4 vCPUs (AMD EPYC).", "ωB97X-D3(BJ) relaxations and vibrations, and single points in four functionals, in PySCF, 2 runs (4 to 21 atoms): 127 to 7,958 s each on 8 vCPUs (AMD EPYC).", "ωB97X-D3(BJ) relaxations and vibrations, and single points in four functionals, in PySCF (22 atoms): 1,330 s on 16 vCPUs (AMD EPYC).", "search for a reaction's path, with the learned potential OrbMol-v2, 2 runs (43 atoms): 5,800 to 6,368 s each on 16 vCPUs (AMD EPYC).", "a saddle search in PySCF, with no result as it passed its time limit, 4 runs: 60,004 s each on 32 vCPUs (AMD EPYC).", "a saddle search in PySCF, with no result as it passed its time limit, 2 runs: 60,004 s each on 60 vCPUs (AMD EPYC, Intel Xeon).", "a complex's relaxation in PySCF, with no result as it passed its time limit, 2 runs: 60,004 s each on 32 vCPUs (AMD EPYC).", "ωB97X-D3(BJ) relaxation of a complex, its vibrations, and single points in four functionals, in PySCF (43 atoms): 33,006 s on 60 vCPUs (Intel Xeon).", "ωB97X-D3(BJ) relaxation of a complex, its vibrations, and single points in four functionals, in PySCF, 3 runs (43 atoms): 44,668 to 57,340 s each on 32 vCPUs (AMD EPYC).", "search for a reaction's path, with the learned potential OrbMol-v2, 2 runs (43 atoms): 3,716 to 5,824 s each on 32 vCPUs (AMD EPYC).", "ωB97X-D3(BJ) single points along a path, in PySCF, 2 runs (43 atoms): 18,331 to 21,000 s each on 32 vCPUs (Intel Xeon).", "ωB97X-D3(BJ) saddle search and vibrations, and single points in four functionals, in PySCF (43 atoms): 59,305 s on 32 vCPUs (AMD EPYC)."]}